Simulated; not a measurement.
{"reaction": "Cu(dmap)2 + OH → Cu(CH3N(CH2)CH2CH(CH3)O)(dmap) + H2O", "what": "Abstraction in the gas: OH takes H from C.", "abbreviations": {"dmap": "1-dimethylamino-2-propoxide, C5H12NO"}, "about": "One reaction of two uncharged molecules in the gas. The first is a precursor for atomic layer or chemical vapour deposition, a fragment of one or the product of its earlier exchanges, and the other a co-reactant, etchant, by-product or radical that it may meet. Such reactions run where doses overlap, and are only analogues of those on a surface. The reaction was listed by rule, so the same pair may react faster in another way, and its molecules may never have been made. Each is taken as a monomer, though some, such as BH3 and many of Al's, dimerise. Formulas show which atoms are joined, and no multiple bonds.", "method": {"program": "PySCF 2.15.1, in Gaussian basis sets with density fitting. Elements beyond Kr have scalar-relativistic core potentials, and lighter ones no relativity.", "search": "The learned potential OrbMol-v2 searched each molecule's shapes, conformers and spins. It sought the path from random guesses with the bonds half made, and by drawing the free molecules together, and followed each saddle down on both sides. Isomers of one complex are taken to interconvert freely.", "structures": "The lowest few forms of each molecule and the lowest path's saddles were relaxed in ωB97X-D3(BJ), in def2-TZVP with def2-SVP on C and H. So were that path's intermediates, and the reactants' complex and the deepest one where the potential binds them by over 34 kJ/mol, in one whole spin. That functional also gave the harmonic vibrations (by finite differences), the dipoles, the Mayer bond orders and the Hirshfeld charges, whose free atoms are spherical, spin-restricted Hartree–Fock ones.", "energies": "Single points on those structures in def2-TZVPD, with no counterpoise correction. ωB97M-V is the main method, and each molecule has the spin that is lowest in it. Open shells are unrestricted, and so is a singlet saddle, pair's complex or molecule with a partly filled d shell, where ωB97X-D3(BJ) finds that lower. Those states were tested for stability only in that functional, from which the others start. The d⁰ molecules of Cr, Ru and Os were tested too, unless a doubt says otherwise, but are taken as open shells only where all four functionals prefer that by 8 kJ/mol or more, since exact exchange favours it. Other singlet molecules are restricted and untested. r²SCAN has no exact exchange, and usually puts barriers too low. Spin–orbit coupling is left out, but for the levels of free O, OH and halogen atoms, which are from separate first-order PBE0 runs in our DFT code.", "thermal_terms": "Ideal gases at 1 bar, of rigid rotors with unscaled harmonic vibrations, each in one conformer. The entropy of modes under about 100 cm⁻¹ is damped by Grimme's formula. All the methods share these terms.", "rates": "Transition-state theory from the free reactants over each saddle, with Eckart's tunnelling. That is in series with their meeting, as hard spheres 5 Å across, and with the products' parting, by detailed balance with such a meeting (or for a single product, with its falling apart at kT/h). They're forward rates, in the limit of high pressure, with any complex in a steady state. An error of 10 kJ/mol changes one eightfold at 300 °C. The shared entropies' error can be tenfold too, and isn't in the spread."}, "known_errors": ["Against measurements on small molecules, ωB97M-V missed three of our five marks. Its reaction enthalpies are off by 7 kJ/mol on average (8%) in 27 cases with no transition metal, which passed, and by 20 (24%) in 14 with one, which missed. Its 16 rates of abstraction are off threefold on average, which passed. Its 12 other rates are off twentyfold, and their changes between like cases by 106%, which missed. The worst are its only two of transition metals: Ti(NMe2)4 with NH3 is ten million times too slow, for no known reason, and Fe(CO)4 with H2, which changes spin, 20,000 times too fast. Its 20 activation energies are off by 7 kJ/mol (42%), which missed. In that order CCSD(T), which lacks that Ti case, is off by 6%, 16%, elevenfold, eightfold and 21%. Four more cases have no calculated rate. Nearly all the rates are of silanes and germanes, and none is of Mo, W, Ru, Rh or Ir, nor of an exchange between centres, a silylation, an addition to an oxo or a transfer of O.", "In 47 random cases with a rate, most of them small, a separate search from other random starts gave one over ten times higher in 1 (2%), by 300,000 times, and over ten times lower in 2.", "DFT refines only the potential's lowest saddle for a stage, unless that fails. "], "molecules": {"Cu(dmap)2": {"spin": "doublet", "reacting_bonds": ["C–H 1.10 Å, order 0.96"], "charges_e": ["Cu +0.57", "C -0.07"], "dipole_D": 0.18, "symmetry_number": 2}, "OH": {"spin": "doublet", "dipole_D": 1.75, "symmetry_number": 1}, "Cu(CH3N(CH2)CH2CH(CH3)O)(dmap)": {"spin": "singlet", "charges_e": ["Cu +0.50"], "dipole_D": 1.67, "symmetry_number": 1}, "H2O": {"spin": "singlet", "reacting_bonds": ["O–H 0.96 Å, order 1.00"], "dipole_D": 2.05, "symmetry_number": 2}}, "reaction_enthalpy_at_298_K_kJ_mol": {"ωB97M-V": -156.3, "PW6B95-D3(BJ)": -170.9, "PBE0-D3(BJ)": -170.4, "r²SCAN-D4": -205.3, "range": "49.0 kJ/mol, 28% of their mean size", "signs": "agree"}, "of_which_zero_point_kJ_mol": 2.3, "reaction_entropy_at_298_K_J_mol_K": 3.7, "ωB97M-V_reaction_free_energy_at_1_bar_kJ_mol": {"100 °C": -157.5, "200 °C": -157.6, "300 °C": -157.6, "400 °C": -157.5}, "paths": [{"whole_spin": "singlet", "tries": 112, "path": "The lowest found. A lower one may exist.", "stages": [{"saddle_between": "the reactants' complex and the products' complex, by descents in DFT", "imaginary_mode_cm-1": "1343i", "enthalpy_over_the_free_reactants_at_298_K_kJ_mol": {"ωB97M-V": -17.6, "PW6B95-D3(BJ)": -28.6, "PBE0-D3(BJ)": -33.1, "r²SCAN-D4": -55.2, "range": "37.6 kJ/mol, 112% of their mean size", "signs": "agree"}, "of_which_zero_point_kJ_mol": -2.8, "entropy_at_298_K_J_mol_K": -160.9, "parting": ["C–H 1.23 Å, order 0.66"], "forming": ["O–H 1.31 Å, order 0.38"], "charge_on_the_first_reactants_atoms_e": 0.16, "spin_on_them": -0.59, "structure_Å": "Cu 0.00 0.00 0.00; C -0.57 0.13 -4.00; H 0.12 0.23 -4.86; H -1.09 1.08 -3.85; H -1.32 -0.64 -4.26; C 0.16 -0.28 -2.73; H 0.68 -1.24 -2.93; O -0.73 -0.42 -1.66; C 1.22 0.77 -2.36; H 0.74 1.76 -2.35; H 2.06 0.79 -3.08; N 1.71 0.52 -0.99; C 2.62 -0.64 -0.91; H 2.87 -0.82 0.14; H 2.12 -1.53 -1.32; H 3.54 -0.45 -1.49; C 2.35 1.71 -0.40; H 1.64 2.54 -0.42; H 2.61 1.49 0.64; H 3.26 1.98 -0.97; C 0.40 -0.23 4.08; H 0.22 0.83 4.33; H 1.47 -0.44 4.19; H -0.16 -0.86 4.79; C -0.03 -0.50 2.64; H 0.15 -1.58 2.42; O 0.68 0.30 1.74; C -1.53 -0.24 2.44; H -1.75 0.77 2.83; H -2.17 -0.96 2.98; N -1.83 -0.25 0.99; C -2.46 -1.50 0.54; H -1.85 -2.35 0.87; H -3.48 -1.61 0.95; H -2.49 -1.50 -0.56; C -2.55 0.93 0.56; H -2.77 0.88 -0.51; H -3.42 1.19 1.18; H -1.78 1.88 0.70; O -0.72 2.61 0.94; H -0.17 1.94 1.42"}], "lowest_complexes_found": [{"what": "the products' complex", "enthalpy_over_the_free_reactants_at_298_K_kJ_mol": {"ωB97M-V": -202.2, "PW6B95-D3(BJ)": -213.9, "PBE0-D3(BJ)": -216.9, "r²SCAN-D4": -250.6, "range": "48.4 kJ/mol, 22% of their mean size", "signs": "agree"}, "entropy_at_298_K_J_mol_K": -129.7, "parting": ["C–H 4.06 Å, order 0.00"], "forming": ["O–H 0.96 Å, order 0.99"], "charge_on_the_first_reactants_atoms_e": 0.25, "spin_on_them": 0.0}, {"what": "the reactants' complex", "enthalpy_over_the_free_reactants_at_298_K_kJ_mol": {"ωB97M-V": -83.7, "PW6B95-D3(BJ)": -94.4, "PBE0-D3(BJ)": -93.3, "r²SCAN-D4": -149.0, "range": "65.3 kJ/mol, 62% of their mean size", "signs": "agree"}, "entropy_at_298_K_J_mol_K": -161.3, "parting": ["C–H 1.10 Å, order 0.94"], "forming": ["O–H 2.35 Å, order 0.00"], "other_bonds_between_the_two": ["Cu–O 1.79 Å, order 1.05"], "charge_on_the_first_reactants_atoms_e": 0.28}]}], "rates": {"°C": [100, 200, 300, 400], "log10_rate_constant_cm3_per_molecule_and_s": {"ωB97M-V": [-12.4, -12.7, -12.9, -13.1], "PW6B95-D3(BJ)": [-10.8, -11.5, -11.9, -12.2], "PBE0-D3(BJ)": [-10.3, -11.0, -11.5, -11.9], "r²SCAN-D4": [-9.3, -9.3, -9.7, -10.2], "range": [3.1, 3.4, 3.2, 2.9]}, "ωB97M-V_log10_chance_per_collision": [-3.1, -3.5, -3.8, -3.9], "ωB97M-V_limited_at_300_°C_by": "a saddle", "ωB97M-V_tunnelling_factor_at_the_highest_saddle": [1.0, 1.0, 1.0, 1.0]}, "doubts": ["Some of these results are doubtful; see the notes after them."], "notes_on_the_results": {"doubts": ["The singlet saddle mixes spins (⟨S²⟩ is 0.99 in ωB97M-V, for 0), so one determinant describes it poorly, and nothing was projected out.", "Its highest saddle lies below the free reactants in electronic energy, where transition-state theory overstates the rate. No barrier was sought on the way into the complex before it."]}, "run_times": ["search over shapes, conformers and spins, with the learned potential OrbMol-v2, 2 runs (38 to 39 atoms): 195 to 197 s each on 16 vCPUs (AMD EPYC, Intel Xeon).", "ωB97X-D3(BJ) relaxations and vibrations, and single points in four functionals, in PySCF (39 atoms): 6,426 s on 32 vCPUs (AMD EPYC).", "search over shapes, conformers and spins, with the learned potential OrbMol-v2, 2 runs (2 to 3 atoms): 9 to 13 s each on 4 vCPUs (Intel Xeon).", "ωB97X-D3(BJ) relaxations and vibrations, and single points in four functionals, in PySCF, 2 runs (2 to 3 atoms): 7 to 18 s each on 4 vCPUs (AMD EPYC).", "ωB97X-D3(BJ) relaxations and vibrations, and single points in four functionals, in PySCF (38 atoms): 14,129 s on 16 vCPUs (AMD EPYC).", "search for a reaction's path, with the learned potential OrbMol-v2 (41 atoms): 2,188 s on 16 vCPUs (AMD EPYC).", "ωB97X-D3(BJ) saddle search and vibrations, and single points in four functionals, in PySCF (41 atoms): 37,695 s on 32 vCPUs (AMD EPYC).", "ωB97X-D3(BJ) relaxation of a complex, its vibrations, and single points in four functionals, in PySCF, 2 runs (41 atoms): 6,638 to 16,081 s each on 32 vCPUs (AMD EPYC)."]}